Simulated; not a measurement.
{"series": "Competing phases: a (hkl) superlattice of rock-salt MgO and BeO, with 2 and 1 planes of cations in turn, stress-free", "what_changes": "the layers' plane", "about": "These values are gathered from the members' own records, and the series may have further members that aren't given here. A pair of members is compared in the methods that have both. The methods disagree on it if two put it in opposite orders, each by more than any stated margin, and it's otherwise too close to tell if one is within that margin. Signs are counted likewise. A percentage is null where the mean size is within the margin. Agreement between methods doesn't show that they're right.", "quantities": [{"quantity": "its energy over the compounds into which it could split, in meV per formula unit", "methods_and_checks": ["DFT in VASP at 0 K, in small ordered cells, from structures that the learned potential PET-MAD proposed. Each functional has its own relaxations, but for HSE06, which is on the r²SCAN+rVV10 structures. For such cells it has no check against measurements."], "members": [{"member": "(001)", "note": "The rock-salt cell ends in another form in the LDA than in r²SCAN+rVV10 and PBEsol, so their values are for different structures, in which some distances differ by about 0.9 Å or more, even at one volume. From some starts the learned potential relaxed the rock-salt cell into another structure, which it put about 161 meV per formula unit lower, so that cell is probably only metastable. The functionals end in different forms of the rock-salt cell, whose framework's bonds number 60 in r²SCAN+rVV10, 60 in PBEsol and 64 in the LDA.", "r²SCAN+rVV10": 381.6, "PBEsol": 369.1, "LDA": 391.1, "HSE06": 370.0}, {"member": "(110)", "r²SCAN+rVV10": 310.0, "PBEsol": 305.5, "LDA": 325.0, "HSE06": 301.6}, {"member": "(111)", "note": "From some starts the learned potential relaxed the rock-salt cell into another structure, which it put about 68 meV per formula unit lower, so that cell is probably only metastable. The rock-salt cell is far from the ideal phase, since no element of its cations has a mean coordination of over 5.2.", "r²SCAN+rVV10": 347.6, "PBEsol": 343.7, "LDA": 367.9, "HSE06": 339.1}], "agreement": {"margin": 1.5, "all methods": {"on_each_member's_sign": {"agree": 3, "disagree": 0}, "on_each_pair's_order": {"agree": 3, "disagree": 0}}, "PBEsol against r²SCAN+rVV10": {"on_each_member's_sign": {"agree": 3, "disagree": 0}, "on_each_pair's_order": {"agree": 3, "disagree": 0}, "mean_difference": -6.97, "mean_absolute_difference_as_percent_of_the_mean_size": 2.0, "mean_absolute_difference_in_changes_between_members_as_percent_of_their_mean_size": 12.0}, "LDA against r²SCAN+rVV10": {"on_each_member's_sign": {"agree": 3, "disagree": 0}, "on_each_pair's_order": {"agree": 3, "disagree": 0}, "mean_difference": 14.9, "mean_absolute_difference_as_percent_of_the_mean_size": 4.3, "mean_absolute_difference_in_changes_between_members_as_percent_of_their_mean_size": 15.1}, "HSE06 against r²SCAN+rVV10": {"on_each_member's_sign": {"agree": 3, "disagree": 0}, "on_each_pair's_order": {"agree": 3, "disagree": 0}, "mean_difference": -9.5, "mean_absolute_difference_as_percent_of_the_mean_size": 2.7, "mean_absolute_difference_in_changes_between_members_as_percent_of_their_mean_size": 4.5}}}]}